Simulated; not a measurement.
{"series": "On bare NiO(100), a reagent converts the oxide: one Ni atom leaves with F ligands, and the rest of the reagent stays", "what_changes": "the reagent", "about": "These values are gathered from the members' own records, and the series may have further members that aren't given here. A pair of members is compared in the methods that have both. The methods disagree on it if two put it in opposite orders, each by more than any stated margin, and it's otherwise too close to tell if one is within that margin. Signs are counted likewise. A percentage is null where the mean size is within the margin. Agreement between methods doesn't show that they're right.", "quantities": [{"quantity": "the energy of the conversion, in eV", "methods_and_checks": ["A model of a step in thermal atomic layer etching. Materials and reagents are varied systematically, so this pair needn't be a known or workable etch. Each value is the energy of its equation's right side less the left, so a large positive one is a very unfavourable step. What isn't in square brackets is a gas. Each gas is the one written molecule, though some would condense or form dimers, as those of Al and Ga do strongly. A conversion counts from the free reagent and the bare surface, so it includes the binding of all that stays. The merely adsorbed reagent may lie far lower, so a negative value doesn't show that the oxide is etched. Plane-wave PAW DFT, with no zero-point terms. Learned potentials proposed the structures, r²SCAN+rVV10 converged them, and any other method is a single point on those. RPBE has no dispersion term, so can put a state that dispersion binds, as it does a large adsorbed molecule, far too high. This sort of step hasn't been checked against measurements on surfaces. With two or more ligands on the atom, one search alone can miss a far lower form. "], "members": [{"member": "BF₃", "note": "[surface] + BF₃ → [converted surface, 1 F] + NiF₂. HSE06-D3(BJ) is less sure here.", "r²SCAN+rVV10": 3.15, "HSE06-D3(BJ)": 3.17, "rev-vdW-DF2": 2.28, "RPBE": 2.01, "ωB97M-V": 3.2}, {"member": "NbF₅", "note": "[surface] + NbF₅ → [converted surface, 3 F] + NiF₂. HSE06-D3(BJ) is less sure here.", "r²SCAN+rVV10": 1.07, "HSE06-D3(BJ)": 0.95, "rev-vdW-DF2": 0.97, "RPBE": 1.44, "ωB97M-V": 0.96}, {"member": "SiF₄", "note": "[surface] + SiF₄ → [converted surface, 2 F] + NiF₂. HSE06-D3(BJ) is less sure here.", "r²SCAN+rVV10": 3.23, "HSE06-D3(BJ)": 2.86, "rev-vdW-DF2": 2.67, "RPBE": 2.57, "ωB97M-V": 2.92}, {"member": "TiF₄", "note": "[surface] + TiF₄ → [converted surface, 2 F] + NiF₂. HSE06-D3(BJ) is less sure here.", "r²SCAN+rVV10": 1.85, "HSE06-D3(BJ)": 1.54, "rev-vdW-DF2": 1.69, "RPBE": 1.89, "ωB97M-V": 1.73}], "agreement": {"margin": 0.03, "all methods but RPBE": {"on_each_member's_sign": {"agree": 4, "disagree": 0}, "on_each_pair's_order": {"agree": 5, "disagree": 1}}, "all methods": {"on_each_member's_sign": {"agree": 4, "disagree": 0}, "on_each_pair's_order": {"agree": 5, "disagree": 1}}, "HSE06-D3(BJ) against r²SCAN+rVV10": {"on_each_member's_sign": {"agree": 4, "disagree": 0}, "on_each_pair's_order": {"agree": 5, "disagree": 1}, "mean_difference": -0.195, "mean_absolute_difference_as_percent_of_the_mean_size": 8.8, "mean_absolute_difference_in_changes_between_members_as_percent_of_their_mean_size": 17.5}, "rev-vdW-DF2 against r²SCAN+rVV10": {"on_each_member's_sign": {"agree": 4, "disagree": 0}, "on_each_pair's_order": {"agree": 6, "disagree": 0}, "mean_difference": -0.423, "mean_absolute_difference_as_percent_of_the_mean_size": 18.2, "mean_absolute_difference_in_changes_between_members_as_percent_of_their_mean_size": 34.8}, "ωB97M-V against r²SCAN+rVV10": {"on_each_member's_sign": {"agree": 4, "disagree": 0}, "on_each_pair's_order": {"agree": 5, "disagree": 1}, "mean_difference": -0.122, "mean_absolute_difference_as_percent_of_the_mean_size": 6.3, "mean_absolute_difference_in_changes_between_members_as_percent_of_their_mean_size": 14.0}, "RPBE against r²SCAN+rVV10": {"on_each_member's_sign": {"agree": 4, "disagree": 0}, "on_each_pair's_order": {"agree": 6, "disagree": 0}, "mean_difference": -0.348, "mean_absolute_difference_as_percent_of_the_mean_size": 23.8, "mean_absolute_difference_in_changes_between_members_as_percent_of_their_mean_size": 67.2}}}]}